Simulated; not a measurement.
{"material": "R-3m YOF(0001) on P-3m1 La₂O₃(0001)", "family": "junctions of semiconductors and insulators", "design": {"substrate": "La2O3", "film": "YOF", "fit": 1}, "method": "One abrupt interface between two stoichiometric slabs in vacuum, at 0 K, with the film strained to the substrate. Indices are on the axes of each space group's standard setting. Each crystal was relaxed beforehand in r²SCAN+rVV10 in VASP. The learned potential PET-MAD ranked its faces and endings, and with D3 chose the arrangement, and but for magnetic metals and some other magnets set the film's thinning and inner displacements and each slab's far face, which DFT holds as they are. r²SCAN+rVV10 in our DFT code (PAW, 480 eV, dipole correction) relaxed up to 6 Å on each side of the interface, and the same atoms of each slab alone, for up to three pairs of endings. The values are those of the pair with the highest work of separation less the cost of its two cuts, which is the potential's less what the bare slabs gain in DFT. Band edges are those of the unstrained bulk crystals in HSE06, plus any spin–orbit shift from r²SCAN in VASP, lined up by the atoms' potentials in each slab's middle, and followed to the interface along any field there.", "check_against_measurements": {"summary": "The valence offsets were compared with published measurements on 103 pairs, whatever face was measured, and the conduction offsets on 40, many of them derived from measured gaps. They were 0.91 and 0.93 eV off (root mean square). Half of the valence offsets were within 0.38 eV, but 19 missed by over 1 eV, and the worst by 3.9 eV. Sorted afterwards, those with a face that is said to be made neutral by a partly filled plane, or with a warning of a field, did no better than predicting no change, and those with a gap of over 6 eV were about 1.2 eV off. The work and the dipole are unchecked. About a fifth of the library was added after this comparison: most of its magnets, ordered alloys and semimetals, every crystal of over 24 atoms, and those with Pr, Nd or a noble gas.", "properties": {"valence offset": {"bar": "missed, with a mean error in a change of 0.92 eV, against a bar of 0.35 and 1.76 for predicting no change", "least_change_taken_as_resolved": "0.95 eV"}, "conduction offset": {"bar": "missed, with a mean error in a change of 0.70 eV, against a bar of 0.35 and 1.42 for predicting no change", "least_change_taken_as_resolved": "0.95 eV"}}}, "known_limit": "Our DFT code often warns that a k-mesh, which is shifted off Γ, lacks the crystal's symmetry. For 107 bulk crystals with that warning, the HSE06 gaps were within 0.1 eV of VASP's. Its effect on the slabs is untested.", "warnings": ["Nothing tests how far the two crystals would react in time, or whether this interface could be grown. Other faces, endings or oxygen contents can give very different values."], "substrate": {"formula": "La2O3", "space_group": "P-3m1", "lattice_lengths_A": [3.924, 3.924, 6.077], "face": "(0001)", "cells_in_the_ending": 1, "outer_planes_before_relaxing": "O, La at 0.7 Å, O at 2.1 Å", "on_the_relaxed_bare_face": "each element's outermost atom lies at a depth of 0.0 Å for O and 0.6 Å for La", "hse06_gap_eV": 5.27, "r2scan_rvv10_gap_without_spin_orbit_coupling_eV": 4.18, "spin_orbit_coupling_included": true, "bare_ionisation_energy_eV": 6.37, "bare_electron_affinity_eV": 1.09}, "film": {"formula": "YOF", "space_group": "R-3m", "lattice_lengths_A": [3.786, 3.786, 18.832], "face": "(0001)", "cells_in_the_ending": 1, "outer_planes_before_relaxing": "F, Y at 1.0 Å, O at 1.6 Å", "on_the_relaxed_bare_face": "each element's outermost atom lies at a depth of 0.0 Å for F, 1.0 Å for Y and 1.5 Å for O", "note": "The lattice lengths are the unstrained crystal's, and the bare levels the strained film's.", "hse06_gap_eV": 6.66, "r2scan_rvv10_gap_without_spin_orbit_coupling_eV": 5.47, "spin_orbit_coupling_included": true, "bare_ionisation_energy_eV": 7.37, "bare_electron_affinity_eV": 0.71}, "fit": "1 cell of YOF(0001) on 1 of La₂O₃(0001), with [11-20] along [11-20], in 13.3 Å² and 33 atoms; the film is strained by +3.6% and +3.6% in the plane and −3.1% along its normal", "values": {"valence_offset_eV": 0.31, "conduction_offset_eV": 1.7, "work_of_separation_J_per_m2": 1.55, "shortest_distance_across_A": 2.38, "interface_dipole_eV": 1.32, "alignment": "staggered (type II), with the lower conduction edge in La₂O₃ and the higher valence edge in YOF"}, "standard_errors": {}, "definitions": {"valence_offset_eV": "The film's valence edge less the substrate's.", "conduction_offset_eV": "The film's conduction edge less the substrate's.", "work_of_separation_J_per_m2": "The energy to part the interface into two relaxed slabs, with the film still strained.", "shortest_distance_across_A": "The shortest distance between an atom of the substrate and one of the film.", "interface_dipole_eV": "How far joining raises the film's levels against the substrate's, from where a common vacuum level puts them."}, "search": ["the learned potential PET-MAD, with D3's dispersion, relaxed 32 placings, and has a work of separation of 1.63 J/m² for this one", "La₂O₃ ends, before relaxing and in one cell of its face, in O, La at 0.7 Å, O at 2.1 Å", "YOF ends, before relaxing and in one cell of its face, in F, Y at 1.0 Å, O at 1.6 Å"], "other_endings": [], "bonding": "shortest distance across 2.38 Å (F–La, the film's atom first); contacts within 1.17 times their covalent radii and 0.7 Å of both atoms' shortest: F–La 7.5 per nm² at 2.38 Å, Y–O 7.5 per nm² at 2.54 Å", "structure": {"cell_A": [[3.924, 0.0, 0.0], [-1.962, 3.398, 0.0], [0.0, 0.0, 48.0]], "symbols": "O La O La O O La O La O O La O La O F Y O O Y F F Y O O Y F F Y O O Y F", "substrate_atoms": 15, "positions_from_the_learned_potential_A": [[-0.0, 2.26, 6.51], [1.96, 1.13, 7.14], [0.0, 0.01, 8.68], [-0.0, 2.26, 10.17], [1.96, 1.13, 10.84], [-0.0, 2.27, 12.61], [1.96, 1.13, 13.27], [0.0, 0.0, 14.76], [-0.0, 2.27, 16.25], [1.96, 1.13, 16.91], [0.0, 2.27, 18.67], [1.96, 1.13, 19.35], [0.01, 0.0, 20.83], [0.02, 2.27, 22.34], [1.97, 1.14, 23.06], [1.98, 1.14, 41.49], [0.01, 2.27, 40.5], [0.01, 0.0, 39.98], [0.01, 2.27, 38.3], [0.01, 0.0, 37.78], [1.97, 1.13, 36.78], [0.01, 0.0, 35.41], [1.98, 1.14, 34.42], [0.01, 2.27, 33.91], [1.98, 1.13, 32.2], [0.01, 2.27, 31.69], [0.01, 0.0, 30.7], [0.01, 2.27, 29.31], [0.01, 0.0, 28.32], [1.97, 1.13, 27.81], [0.01, 0.0, 26.09], [1.97, 1.14, 25.59], [0.01, 2.27, 24.71]], "relaxed_positions_A": [[-0.0, 2.26, 6.51], [1.96, 1.13, 7.14], [0.0, 0.01, 8.68], [-0.0, 2.26, 10.17], [1.96, 1.13, 10.84], [0.0, 2.27, 12.61], [1.96, 1.13, 13.27], [0.0, 0.0, 14.76], [0.0, 2.27, 16.25], [1.96, 1.13, 16.91], [0.0, 2.27, 18.69], [1.96, 1.13, 19.35], [0.0, 0.0, 20.84], [0.01, 2.27, 22.34], [1.97, 1.13, 23.05], [1.97, 1.14, 41.46], [0.01, 2.27, 40.48], [0.01, 0.0, 39.95], [0.01, 2.27, 38.28], [0.01, 0.0, 37.76], [1.97, 1.13, 36.76], [0.01, 0.0, 35.39], [1.97, 1.13, 34.4], [0.01, 2.27, 33.89], [1.97, 1.13, 32.17], [0.01, 2.27, 31.66], [0.01, 0.0, 30.67], [0.01, 2.27, 29.3], [0.01, 0.0, 28.32], [1.97, 1.13, 27.81], [0.01, 0.0, 26.09], [1.97, 1.13, 25.59], [0.01, 2.27, 24.72]], "largest_force_eV_per_A": 0.004}, "notes_on_the_results": {"warnings": ["In the slab of YOF, the elements' potentials have shifted from the bulk's by amounts that differ by 0.27 eV, and their mean places its edges."]}, "run_times": ["structure search with the learned potential PET-MAD and D3 (33 atoms): 79 s on 16 vCPUs (AMD EPYC).", "r²SCAN+rVV10 potentials and edges of a bulk crystal in our DFT code, 2 runs (5 to 6 atoms): 6 to 11 s each on 16 vCPUs (AMD EPYC).", "HSE06 band edges of a bulk crystal in our DFT code, 2 runs (5 to 6 atoms): 7 to 9 s each on 16 vCPUs (AMD EPYC).", "r²SCAN+rVV10 relaxation of a slab in our DFT code, 3 runs (15 to 33 atoms): 21 to 107 s each on 16 vCPUs (AMD EPYC, Intel Xeon).", "r²SCAN+rVV10 single point of a slab in our DFT code, 3 runs (15 to 33 atoms): 5 to 29 s each on 16 vCPUs (AMD EPYC)."]}